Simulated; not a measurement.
{"series": "Adsorption of NHx on bare α-Al₂O₃(0001)", "what_changes": "the number of H", "about": "These values are gathered from the members' own records, and the series may have further members that aren't given here. A pair of members is compared in the methods that have both. The methods disagree on it if two put it in opposite orders, each by more than any stated margin, and it's otherwise too close to tell if one is within that margin. Signs are counted likewise. A percentage is null where the mean size is within the margin. Agreement between methods doesn't show that they're right.", "quantities": [{"quantity": "adsorption energy, in eV", "methods_and_checks": ["Plane-wave PAW DFT, with one adsorbate in a periodic slab's cell. A learned potential proposed the poses, r²SCAN+rVV10 relaxed the best, and the other functionals took its lowest structure, which they relaxed again on metals and left as it was elsewhere, so another form may be lower in them. Each value is for the lowest structure found in which the adsorbate stays whole, counted from the clean slab and the free adsorbate, and is negative for binding. A member that reacted in every start, or in effect in its lowest structure, is missing. Reactions weren't searched for and no barrier was calculated, so a member with no remark on a lower product may be only metastable too. Members can also differ in their cell, as each one's coverage shows, and unlike surfaces in their slab's thickness and in how fully they're ended."], "members": [{"member": "N", "note": "0.7 per nm²; N bonded to the surface's Al at 1.89 Å; its class is unchecked against measurements", "r²SCAN+rVV10": -0.99, "rev-vdW-DF2": -1.3, "RPBE-D3": -1.19, "HSE06-D3": -0.95, "ωB97M-V": -0.88}, {"member": "NH", "note": "0.7 per nm²; N bonded to the surface's Al at 1.86 Å, hydrogen-bonded; its class is unchecked against measurements", "r²SCAN+rVV10": -1.64, "rev-vdW-DF2": -1.91, "RPBE-D3": -1.67, "HSE06-D3": -1.6, "ωB97M-V": -1.68}, {"member": "NH2", "note": "0.7 per nm²; N bonded to the surface's Al at 1.90 Å; its class is unchecked against measurements", "r²SCAN+rVV10": -1.72, "rev-vdW-DF2": -1.79, "RPBE-D3": -1.64, "HSE06-D3": -1.58, "ωB97M-V": -1.45}, {"member": "NH3", "note": "0.7 per nm²; N bonded to the surface's Al at 1.97 Å", "r²SCAN+rVV10": -1.83, "rev-vdW-DF2": -1.68, "RPBE-D3": -1.58, "HSE06-D3": -1.84, "ωB97M-V": -1.78}], "agreement": {"margin": 0.05, "all methods": {"on_each_member's_sign": {"agree": 4, "disagree": 0}, "on_each_pair's_order": {"agree": 3, "disagree": 3}}, "rev-vdW-DF2 against r²SCAN+rVV10": {"on_each_member's_sign": {"agree": 4, "disagree": 0}, "on_each_pair's_order": {"agree": 3, "disagree": 3}, "mean_difference": -0.125, "mean_absolute_difference_as_percent_of_the_mean_size": 12.9, "mean_absolute_difference_in_changes_between_members_as_percent_of_their_mean_size": 60.8}, "RPBE-D3 against r²SCAN+rVV10": {"on_each_member's_sign": {"agree": 4, "disagree": 0}, "on_each_pair's_order": {"agree": 3, "disagree": 2, "too_close_to_tell": 1}, "mean_difference": 0.025, "mean_absolute_difference_as_percent_of_the_mean_size": 9.1, "mean_absolute_difference_in_changes_between_members_as_percent_of_their_mean_size": 56.2}, "HSE06-D3 against r²SCAN+rVV10": {"on_each_member's_sign": {"agree": 4, "disagree": 0}, "on_each_pair's_order": {"agree": 5, "disagree": 0, "too_close_to_tell": 1}, "mean_difference": 0.0525, "mean_absolute_difference_as_percent_of_the_mean_size": 3.7, "mean_absolute_difference_in_changes_between_members_as_percent_of_their_mean_size": 17.3}, "ωB97M-V against r²SCAN+rVV10": {"on_each_member's_sign": {"agree": 4, "disagree": 0}, "on_each_pair's_order": {"agree": 5, "disagree": 1}, "mean_difference": 0.0975, "mean_absolute_difference_as_percent_of_the_mean_size": 7.6, "mean_absolute_difference_in_changes_between_members_as_percent_of_their_mean_size": 38.1}}}]}